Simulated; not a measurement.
{"series": "On a body-centred cubic metal's (110) face with an adatom, a metal atom takes 3 CO", "what_changes": "the metal", "about": "These values are gathered from the members' own records, and the series may have further members that aren't given here. A pair of members is compared in the methods that have both. The methods disagree on it if two put it in opposite orders, each by more than any stated margin, and it's otherwise too close to tell if one is within that margin. Signs are counted likewise. A percentage is null where the mean size is within the margin. Agreement between methods doesn't show that they're right.", "quantities": [{"quantity": "the energy to take up the last ligand, in eV", "methods_and_checks": ["A model of a step in thermal atomic layer etching. Materials and reagents are varied systematically, so this pair needn't be a known or workable etch. Each value is the energy of its equation's right side less the left, so a large positive one is a very unfavourable step. What isn't in square brackets is a gas. Each gas is the one written molecule, though some would condense or form dimers, as those of Al and Ga do strongly. Plane-wave PAW DFT, with no zero-point terms. Learned potentials proposed the structures, r²SCAN+rVV10 converged them, and any other method is a single point on those. RPBE has no dispersion term, so can put a state that dispersion binds, as it does a large adsorbed molecule, far too high. This sort of step hasn't been checked against measurements on surfaces."], "members": [{"member": "Mo", "note": "[Mo with 2 CO] + CO → [Mo with 3 CO]. No carbonyl was checked against measurements, and these methods may all bind CO far too strongly. The hybrids bind two CO to gaseous CoCl₂, NiCl₂ and CuCl 24 to 59% more weakly than r²SCAN+rVV10 does. With 2 CO, a ligand lies over 0.3 Å nearer to a terrace atom than to the adatom, but still has a bond to both. The surface has reduced one CO or more, by their Bader charges. With 2 CO, a CO is bound side-on, by its O too. With 3 CO, a ligand lies over 0.3 Å nearer to a terrace atom than to the adatom, but still has a bond to both. With 3 CO, a CO is bound side-on, by its O too. By a learned potential, the surface with 3 CO on its Mo atom is metastable by about 0.3 eV.", "r²SCAN+rVV10": -2.16, "rev-vdW-DF2": -2.0, "RPBE": -1.38}, {"member": "W", "note": "[W with 2 CO] + CO → [W with 3 CO]. No carbonyl was checked against measurements, and these methods may all bind CO far too strongly. The hybrids bind two CO to gaseous CoCl₂, NiCl₂ and CuCl 24 to 59% more weakly than r²SCAN+rVV10 does. With 2 CO, a ligand lies over 0.3 Å nearer to a terrace atom than to the adatom, but still has a bond to both. The surface has reduced one CO or more, by their Bader charges. With 2 CO, a CO is bound side-on, by its O too. With 3 CO, a ligand lies over 0.3 Å nearer to a terrace atom than to the adatom, but still has a bond to both. With 3 CO, a CO is bound side-on, by its O too. By a learned potential, the surface with 3 CO on its W atom is metastable by about 1.6 eV.", "r²SCAN+rVV10": -2.05, "rev-vdW-DF2": -1.91, "RPBE": -1.32}], "agreement": {"margin": 0.03, "all methods but RPBE": {"on_each_member's_sign": {"agree": 2, "disagree": 0}, "on_each_pair's_order": {"agree": 1, "disagree": 0}}, "all methods": {"on_each_member's_sign": {"agree": 2, "disagree": 0}, "on_each_pair's_order": {"agree": 1, "disagree": 0}}, "rev-vdW-DF2 against r²SCAN+rVV10": {"on_each_member's_sign": {"agree": 2, "disagree": 0}, "on_each_pair's_order": {"agree": 1, "disagree": 0}, "mean_difference": 0.15, "mean_absolute_difference_as_percent_of_the_mean_size": 7.1, "mean_absolute_difference_in_changes_between_members_as_percent_of_their_mean_size": 18.2}, "RPBE against r²SCAN+rVV10": {"on_each_member's_sign": {"agree": 2, "disagree": 0}, "on_each_pair's_order": {"agree": 1, "disagree": 0}, "mean_difference": 0.755, "mean_absolute_difference_as_percent_of_the_mean_size": 35.9, "mean_absolute_difference_in_changes_between_members_as_percent_of_their_mean_size": 45.5}}}, {"quantity": "the energy for the atom to leave with its ligands, in eV", "methods_and_checks": ["A model of a step in thermal atomic layer etching. Materials and reagents are varied systematically, so this pair needn't be a known or workable etch. Each value is the energy of its equation's right side less the left, so a large positive one is a very unfavourable step. What isn't in square brackets is a gas. Each gas is the one written molecule, though some would condense or form dimers, as those of Al and Ga do strongly. Plane-wave PAW DFT, with no zero-point terms. Learned potentials proposed the structures, r²SCAN+rVV10 converged them, and any other method is a single point on those. RPBE has no dispersion term, so can put a state that dispersion binds, as it does a large adsorbed molecule, far too high. This sort of step hasn't been checked against measurements on surfaces."], "members": [{"member": "Mo", "note": "[Mo with 3 CO] → [flat surface] + Mo(CO)₃. No carbonyl was checked against measurements, and these methods may all bind CO far too strongly. The hybrids bind two CO to gaseous CoCl₂, NiCl₂ and CuCl 24 to 59% more weakly than r²SCAN+rVV10 does. With 3 CO, a ligand lies over 0.3 Å nearer to a terrace atom than to the adatom, but still has a bond to both. The surface has reduced one CO or more, by their Bader charges. With 3 CO, a CO is bound side-on, by its O too. By a learned potential, the surface with 3 CO on its Mo atom is metastable by about 0.3 eV.", "r²SCAN+rVV10": 6.96, "rev-vdW-DF2": 6.41, "RPBE": 4.29}, {"member": "W", "note": "[W with 3 CO] → [flat surface] + W(CO)₃. No carbonyl was checked against measurements, and these methods may all bind CO far too strongly. The hybrids bind two CO to gaseous CoCl₂, NiCl₂ and CuCl 24 to 59% more weakly than r²SCAN+rVV10 does. With 3 CO, a ligand lies over 0.3 Å nearer to a terrace atom than to the adatom, but still has a bond to both. The surface has reduced one CO or more, by their Bader charges. With 3 CO, a CO is bound side-on, by its O too. By a learned potential, the surface with 3 CO on its W atom is metastable by about 1.6 eV.", "r²SCAN+rVV10": 7.84, "rev-vdW-DF2": 7.3, "RPBE": 5.26}], "agreement": {"margin": 0.03, "all methods but RPBE": {"on_each_member's_sign": {"agree": 2, "disagree": 0}, "on_each_pair's_order": {"agree": 1, "disagree": 0}}, "all methods": {"on_each_member's_sign": {"agree": 2, "disagree": 0}, "on_each_pair's_order": {"agree": 1, "disagree": 0}}, "rev-vdW-DF2 against r²SCAN+rVV10": {"on_each_member's_sign": {"agree": 2, "disagree": 0}, "on_each_pair's_order": {"agree": 1, "disagree": 0}, "mean_difference": -0.545, "mean_absolute_difference_as_percent_of_the_mean_size": 7.4, "mean_absolute_difference_in_changes_between_members_as_percent_of_their_mean_size": 1.1}, "RPBE against r²SCAN+rVV10": {"on_each_member's_sign": {"agree": 2, "disagree": 0}, "on_each_pair's_order": {"agree": 1, "disagree": 0}, "mean_difference": -2.62, "mean_absolute_difference_as_percent_of_the_mean_size": 35.5, "mean_absolute_difference_in_changes_between_members_as_percent_of_their_mean_size": 10.2}}}, {"quantity": "the energy of the whole removal from this site, in eV", "methods_and_checks": ["A model of a step in thermal atomic layer etching. Materials and reagents are varied systematically, so this pair needn't be a known or workable etch. Each value is the energy of its equation's right side less the left, so a large positive one is a very unfavourable step. What isn't in square brackets is a gas. Each gas is the one written molecule, though some would condense or form dimers, as those of Al and Ga do strongly. Plane-wave PAW DFT, with no zero-point terms. Learned potentials proposed the structures, r²SCAN+rVV10 converged them, and any other method is a single point on those. RPBE has no dispersion term, so can put a state that dispersion binds, as it does a large adsorbed molecule, far too high. This sort of step hasn't been checked against measurements on surfaces."], "members": [{"member": "Mo", "note": "[surface] + 3 CO → [flat surface] + Mo(CO)₃. No carbonyl was checked against measurements, and these methods may all bind CO far too strongly. The hybrids bind two CO to gaseous CoCl₂, NiCl₂ and CuCl 24 to 59% more weakly than r²SCAN+rVV10 does.", "r²SCAN+rVV10": -0.72, "rev-vdW-DF2": -0.63, "RPBE": -0.81}, {"member": "W", "note": "[surface] + 3 CO → [flat surface] + W(CO)₃. No carbonyl was checked against measurements, and these methods may all bind CO far too strongly. The hybrids bind two CO to gaseous CoCl₂, NiCl₂ and CuCl 24 to 59% more weakly than r²SCAN+rVV10 does.", "r²SCAN+rVV10": 0.17, "rev-vdW-DF2": 0.25, "RPBE": 0.09}], "agreement": {"margin": 0.03, "all methods but RPBE": {"on_each_member's_sign": {"agree": 2, "disagree": 0}, "on_each_pair's_order": {"agree": 1, "disagree": 0}}, "all methods": {"on_each_member's_sign": {"agree": 2, "disagree": 0}, "on_each_pair's_order": {"agree": 1, "disagree": 0}}, "rev-vdW-DF2 against r²SCAN+rVV10": {"on_each_member's_sign": {"agree": 2, "disagree": 0}, "on_each_pair's_order": {"agree": 1, "disagree": 0}, "mean_difference": 0.085, "mean_absolute_difference_as_percent_of_the_mean_size": 19.1, "mean_absolute_difference_in_changes_between_members_as_percent_of_their_mean_size": 1.1}, "RPBE against r²SCAN+rVV10": {"on_each_member's_sign": {"agree": 2, "disagree": 0}, "on_each_pair's_order": {"agree": 1, "disagree": 0}, "mean_difference": -0.085, "mean_absolute_difference_as_percent_of_the_mean_size": 19.1, "mean_absolute_difference_in_changes_between_members_as_percent_of_their_mean_size": 1.1}}}, {"quantity": "the energy of the whole removal from the bulk crystal, in eV", "methods_and_checks": ["A model of a step in thermal atomic layer etching. Materials and reagents are varied systematically, so this pair needn't be a known or workable etch. Each value is the energy of its equation's right side less the left, so a large positive one is a very unfavourable step. What isn't in square brackets is a gas. Each gas is the one written molecule, though some would condense or form dimers, as those of Al and Ga do strongly. Plane-wave PAW DFT, with no zero-point terms. Learned potentials proposed the structures, r²SCAN+rVV10 converged them, and any other method is a single point on those. RPBE has no dispersion term, so can put a state that dispersion binds, as it does a large adsorbed molecule, far too high. This sort of step hasn't been checked against measurements on surfaces."], "members": [{"member": "Mo", "note": "[Mo's share of the crystal] + 3 CO → Mo(CO)₃. No carbonyl was checked against measurements, and these methods may all bind CO far too strongly. The hybrids bind two CO to gaseous CoCl₂, NiCl₂ and CuCl 24 to 59% more weakly than r²SCAN+rVV10 does.", "r²SCAN+rVV10": 0.22, "rev-vdW-DF2": 0.25, "RPBE": -0.04}, {"member": "W", "note": "[W's share of the crystal] + 3 CO → W(CO)₃. No carbonyl was checked against measurements, and these methods may all bind CO far too strongly. The hybrids bind two CO to gaseous CoCl₂, NiCl₂ and CuCl 24 to 59% more weakly than r²SCAN+rVV10 does.", "r²SCAN+rVV10": 1.36, "rev-vdW-DF2": 1.24, "RPBE": 1.02}], "agreement": {"margin": 0.03, "all methods but RPBE": {"on_each_member's_sign": {"agree": 2, "disagree": 0}, "on_each_pair's_order": {"agree": 1, "disagree": 0}}, "all methods": {"on_each_member's_sign": {"agree": 1, "disagree": 1}, "on_each_pair's_order": {"agree": 1, "disagree": 0}}, "rev-vdW-DF2 against r²SCAN+rVV10": {"on_each_member's_sign": {"agree": 2, "disagree": 0}, "on_each_pair's_order": {"agree": 1, "disagree": 0}, "mean_difference": -0.045, "mean_absolute_difference_as_percent_of_the_mean_size": 9.5, "mean_absolute_difference_in_changes_between_members_as_percent_of_their_mean_size": 13.2}, "RPBE against r²SCAN+rVV10": {"on_each_member's_sign": {"agree": 1, "disagree": 1}, "on_each_pair's_order": {"agree": 1, "disagree": 0}, "mean_difference": -0.3, "mean_absolute_difference_as_percent_of_the_mean_size": 38.0, "mean_absolute_difference_in_changes_between_members_as_percent_of_their_mean_size": 7.0}}}]}